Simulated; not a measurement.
{"material": "Fd-3m YRh₂(110) on F-43m AlP(110)", "family": "metals on semiconductors and insulators", "design": {"substrate": "AlP", "film": "YRh2", "fit": 1}, "method": "One abrupt interface between two stoichiometric slabs in vacuum, at 0 K, with the film strained to the substrate. Indices are on the axes of each space group's standard setting. Each crystal was relaxed beforehand in r²SCAN+rVV10 in VASP. The learned potential PET-MAD ranked its faces and endings, and with D3 chose the arrangement, and but for magnetic metals and some other magnets set the film's thinning and inner displacements and each slab's far face, which DFT holds as they are. r²SCAN+rVV10 in our DFT code (PAW, 480 eV, dipole correction) relaxed up to 6 Å on each side of the interface, and the same atoms of each slab alone, for up to three pairs of endings. The values are those of the pair with the highest work of separation less the cost of its two cuts, which is the potential's less what the bare slabs gain in DFT. Band edges are those of the unstrained bulk crystals in HSE06, plus any spin–orbit shift from r²SCAN in VASP, lined up by the atoms' potentials in each slab's middle, and followed to the interface along any field there.", "check_against_measurements": {"summary": "The barriers were compared with published measurements on 249 pairs, whatever face was measured and with a pair's two barriers related by its measured gap, and were 0.45 eV off for electrons and 0.53 for holes (root mean square), with the largest misses on wide gaps. Their differences between two substrates under one metal beat predicting none, though for electrons only narrowly without the gaps of over 5 eV, but those between two metals on one substrate didn't: they were 0.44 eV off against 0.38, though 70% of those measured at 0.2 eV or more had the right sign. The works were compared with those of 62 pairs, mostly from liquid drops on ceramics or glass and then raised by 28% (the median by which the solid metals' calculated surface energies exceed their liquids' measured surface tensions), and were 0.76 J/m² too high on average, most of all on nitrides, SiC and diamond, and their differences were worse than predicting none (1.04 against 0.54 J/m²). The dipole is unchecked. Where two metals' barriers were calculated to differ by 0.65 eV or more, the measured difference was typically a third of that, so a ranking of metals is the calculation's, and may not hold in real contacts. The 25 electron barriers that were calculated at 0.6 eV or less, with 1.5 eV or more for holes, were 0.5 eV too low on average. About a fifth of the library was added after this comparison: most of its magnets, ordered alloys and semimetals, every crystal of over 24 atoms, and those with Pr, Nd or a noble gas. Eleven electron barriers with those metals, seven of them Cr's, were then 0.77 eV off, or 0.43 without Cr on BN, which was 2.2 eV too low. Three more were stopped unfinished.", "properties": {"electron barrier": {"bar": "missed, with an error in a change of substrate of 0.63 eV, against a bar of 0.40 and 1.31 for predicting no change", "least_change_taken_as_resolved": "0.65 eV"}, "hole barrier": {"bar": "missed, with an error in a change of substrate of 0.80 eV, against a bar of 0.40 and 1.71 for predicting no change", "least_change_taken_as_resolved": "0.8 eV"}}, "failed": {"a barrier's change between two metals on one substrate": "an error of 0.44 eV, against a bar of 0.40 and 0.38 for predicting no change", "work of separation": "an error in a change of 1.04 J/m², against a bar of 0.45 and 0.54 for predicting no change"}}, "known_limit": "Against measurements of liquid metals on crystals with a gap, this method's works of separation did worse than predicting no change. They are those of ideal, clean faces, and can be many times the measured ones, above all on diamond, SiC and nitrides. Our DFT code often warns that a k-mesh, which is shifted off Γ, lacks the crystal's symmetry. For 107 bulk crystals with that warning, the HSE06 gaps were within 0.1 eV of VASP's. Its effect on the slabs is untested.", "warnings": ["Nothing tests how far the two crystals would react in time, or whether this interface could be grown. Other faces, endings or oxygen contents can give very different values."], "caution": "Some of these results are doubtful; see the notes after them.", "substrate": {"formula": "AlP", "space_group": "F-43m", "lattice_lengths_A": [5.464, 5.464, 5.464], "face": "(110)", "cells_in_the_ending": 1, "outer_planes_before_relaxing": "AlP, AlP at 1.9 Å", "on_the_relaxed_bare_face": "each element's outermost atom lies at a depth of 0.0 Å for P and 0.6 Å for Al", "hse06_gap_eV": 2.27, "r2scan_rvv10_gap_without_spin_orbit_coupling_eV": 1.86, "spin_orbit_coupling_included": false, "bare_ionisation_energy_eV": 6.28, "bare_electron_affinity_eV": 4.02}, "film": {"formula": "YRh2", "space_group": "Fd-3m", "lattice_lengths_A": [7.482, 7.482, 7.482], "face": "(110)", "cells_in_the_ending": 1, "outer_planes_before_relaxing": "Rh₂, Y₂Rh₂ at 1.3 Å, Rh₂ at 2.6 Å", "on_the_relaxed_bare_face": "each element's outermost atom lies at a depth of 0.0 Å for Rh and 0.9 Å for Y", "note": "The lattice lengths are the unstrained crystal's, and the bare levels the strained film's.", "bare_work_function_eV": 4.19}, "fit": "1 cell of YRh₂(110) on 2 of AlP(110), with [1-10] along [001], in 42.2 Å² and 70 atoms; the film is strained by +3.3% and +3.3% in the plane and −3.0% along its normal", "values": {"electron_barrier_eV": 0.73, "hole_barrier_eV": 1.54, "work_of_separation_J_per_m2": 2.81, "shortest_distance_across_A": 2.23, "interface_dipole_eV": -0.56}, "standard_errors": {}, "definitions": {"electron_barrier_eV": "The substrate's conduction edge less the Fermi level.", "hole_barrier_eV": "The Fermi level less the substrate's valence edge.", "work_of_separation_J_per_m2": "The energy to part the interface into two relaxed slabs, with the film still strained.", "shortest_distance_across_A": "The shortest distance between an atom of the substrate and one of the film.", "interface_dipole_eV": "How far joining raises the film's levels against the substrate's, from where a common vacuum level puts them."}, "search": ["the learned potential PET-MAD, with D3's dispersion, relaxed 30 placings of 3 pairs of endings, and has a work of separation of 2.98 J/m² for this one", "AlP ends, before relaxing and in one cell of its face, in AlP, AlP at 1.9 Å", "YRh₂ ends, before relaxing and in one cell of its face, in Rh₂, Y₂Rh₂ at 1.3 Å, Rh₂ at 2.6 Å"], "other_endings": ["in the same DFT with YRh₂ ending in Rh, Y₂Rh₂ at 1.3 Å, Rh₂ at 2.6 Å (the cut goes through a plane of Rh₂, and leaves it partly filled, with Rh), which ranks 0.25 J/m² behind: electron barrier 0.80 eV, hole barrier 1.47 eV, dipole −0.83 eV and work of separation 2.56 J/m², with a bare work function of 3.99 eV for YRh₂ and Rh–P nearest across (its joined cell's furthest atom, of Al, moved 0.72 Å)", "in the same DFT with YRh₂ ending in Y₂Rh₂, Rh₂ at 1.3 Å, Y₂Rh₂ at 2.6 Å, which ranks 0.42 J/m² behind: electron barrier 0.46 eV, hole barrier 1.80 eV, dipole −0.94 eV and work of separation 2.40 J/m², with a bare work function of 3.54 eV for YRh₂ and Rh–P nearest across (its joined cell's furthest atom, of Al, moved 1.24 Å; less sure, for a rearranged joined cell)"], "bonding": "shortest distance across 2.23 Å (Rh–P, the film's atom first); contacts within 1.17 times their covalent radii and 0.7 Å of both atoms' shortest: Rh–P 11.8 per nm² at 2.23–2.42 Å, Rh–Al 11.8 per nm² at 2.47–2.61 Å, Y–P 4.7 per nm² at 2.85–2.93 Å, Y–Al 7.1 per nm² at 2.96–3.06 Å", "structure": {"cell_A": [[0.0, 5.464, 0.0], [-7.727, 0.0, 0.0], [0.0, 0.0, 43.2]], "symbols": "Al P Al P Al P Al P Al P Al P Al P Al P Al P Al P Al P Al P Al P Al P Al P Al P Al P Al P Al P Al P Y Y Rh Rh Rh Rh Y Y Rh Rh Rh Rh Y Y Rh Rh Rh Rh Y Y Rh Rh Rh Rh Y Y Rh Rh Rh Rh", "substrate_atoms": 40, "positions_from_the_learned_potential_A": [[-1.94, 2.33, 7.3], [-3.87, 1.22, 6.69], [-3.86, 0.0, 8.71], [-1.93, 4.1, 8.81], [-1.93, 2.72, 10.74], [-3.86, 1.34, 10.71], [-3.86, 0.0, 12.65], [-1.93, 4.1, 12.65], [-1.93, 2.73, 14.58], [-3.86, 1.37, 14.58], [-3.86, 0.0, 16.52], [-1.93, 4.1, 16.52], [-1.93, 2.73, 18.45], [-3.86, 1.37, 18.45], [-3.85, 0.02, 20.37], [-1.95, 4.09, 20.44], [-1.94, 2.66, 22.34], [-3.89, 1.3, 22.39], [-3.3, 0.08, 24.39], [-2.24, 3.13, 24.65], [-5.8, 2.33, 7.3], [-0.0, 1.22, 6.69], [-0.0, 0.0, 8.71], [-5.8, 4.1, 8.81], [-5.79, 2.72, 10.74], [-7.73, 1.34, 10.71], [0.0, 0.0, 12.65], [-5.8, 4.1, 12.65], [-5.8, 2.73, 14.58], [0.0, 1.37, 14.58], [0.0, 0.0, 16.52], [-5.8, 4.1, 16.52], [-5.8, 2.73, 18.45], [0.0, 1.37, 18.45], [-7.72, 5.41, 20.32], [-5.75, 4.13, 20.34], [-5.84, 2.84, 22.26], [-7.71, 1.41, 22.12], [-6.55, 0.87, 24.05], [-6.41, 4.03, 24.23], [-5.55, 5.42, 36.51], [-7.71, 2.69, 36.51], [-2.77, 4.05, 36.39], [-2.76, 1.32, 36.39], [-4.78, 2.68, 35.52], [-0.75, 5.41, 35.51], [-1.87, 2.69, 34.01], [-3.67, 5.42, 34.01], [-6.63, 1.32, 34.13], [-6.63, 4.05, 34.13], [-0.84, 5.42, 32.9], [-4.7, 2.69, 32.9], [-5.7, 5.42, 31.55], [-7.57, 2.69, 31.55], [-2.77, 4.06, 31.55], [-2.77, 1.33, 31.55], [-4.7, 2.69, 30.26], [-0.84, 5.42, 30.26], [-1.85, 2.73, 29.0], [-3.66, 0.02, 29.11], [-6.64, 1.3, 29.0], [-6.64, 4.0, 28.98], [-0.84, 5.42, 27.69], [-4.69, 2.59, 27.66], [-5.57, 5.31, 26.61], [-7.6, 2.58, 26.46], [-2.91, 4.18, 26.54], [-2.6, 1.43, 26.27], [-4.75, 2.42, 24.72], [-0.75, 5.0, 25.03]], "relaxed_positions_A": [[-1.94, 2.33, 7.3], [-3.87, 1.22, 6.69], [-3.86, 0.0, 8.71], [-1.93, 4.1, 8.81], [-1.93, 2.72, 10.74], [-3.86, 1.34, 10.71], [-3.86, 0.0, 12.65], [-1.93, 4.1, 12.65], [-1.93, 2.73, 14.58], [-3.86, 1.37, 14.58], [-3.86, 0.0, 16.52], [-1.93, 4.1, 16.52], [-1.93, 2.73, 18.45], [-3.86, 1.37, 18.45], [-3.82, -0.0, 20.35], [-1.91, 4.07, 20.45], [-1.97, 2.66, 22.39], [-3.88, 1.28, 22.31], [-3.8, 0.24, 24.5], [-2.11, 3.09, 24.76], [-5.8, 2.33, 7.3], [-0.0, 1.22, 6.69], [-0.0, 0.0, 8.71], [-5.8, 4.1, 8.81], [-5.79, 2.72, 10.74], [-7.73, 1.34, 10.71], [0.0, 0.0, 12.65], [-5.8, 4.1, 12.65], [-5.8, 2.73, 14.58], [0.0, 1.37, 14.58], [0.0, 0.0, 16.52], [-5.8, 4.1, 16.52], [-5.8, 2.73, 18.45], [0.0, 1.37, 18.45], [-7.7, 5.44, 20.37], [-5.74, 4.13, 20.33], [-5.76, 2.84, 22.27], [-7.67, 1.48, 22.16], [-6.68, 0.95, 24.19], [-6.28, 4.09, 24.27], [-5.62, 5.4, 36.68], [-7.78, 2.67, 36.68], [-2.84, 4.03, 36.56], [-2.83, 1.3, 36.56], [-4.85, 2.66, 35.68], [-0.82, 5.39, 35.68], [-1.94, 2.67, 34.17], [-3.74, 5.4, 34.17], [-6.7, 1.3, 34.3], [-6.7, 4.03, 34.3], [-0.91, 5.4, 33.07], [-4.77, 2.66, 33.07], [-5.77, 5.4, 31.72], [-7.64, 2.67, 31.72], [-2.84, 4.03, 31.72], [-2.84, 1.3, 31.72], [-4.77, 2.67, 30.43], [-0.91, 5.4, 30.43], [-1.94, 2.72, 29.09], [-3.72, -0.0, 29.22], [-6.71, 1.29, 29.16], [-6.7, 4.02, 29.16], [-0.96, 5.44, 27.88], [-4.72, 2.64, 27.89], [-5.7, 5.34, 26.76], [-7.62, 2.6, 26.6], [-3.02, 4.21, 26.46], [-2.63, 1.43, 26.34], [-4.97, 2.46, 25.2], [-0.62, 4.91, 25.22]], "largest_force_eV_per_A": 0.028}, "notes_on_the_results": {"warnings": ["The joined cell has rearranged, moving an atom of Al in AlP by 1.4 Å, and another search could end elsewhere.", "The crystals have begun to react or mix, and the values include that. These atoms have lost at least half of their shortest bonds to their own crystal, and are bonded to the other: 1 P of AlP (from Al to Rh)."]}, "run_times": ["structure search with the learned potential PET-MAD and D3 (70 atoms): 196 s on 16 vCPUs (AMD EPYC).", "r²SCAN+rVV10 potentials and edges of a bulk crystal in our DFT code (2 atoms): 12 s on 16 vCPUs (AMD EPYC).", "HSE06 band edges of a bulk crystal in our DFT code (2 atoms): 4 s on 16 vCPUs (AMD EPYC).", "r²SCAN+rVV10 relaxation of a slab in our DFT code, 7 runs (30 to 70 atoms): 27 to 133 s each on 16 vCPUs (AMD EPYC, Intel Xeon).", "r²SCAN+rVV10 single point of a slab in our DFT code, 7 runs (30 to 70 atoms): 17 to 150 s each on 16 vCPUs (AMD EPYC, Intel Xeon)."]}